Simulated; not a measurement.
{"series": "Ordered monolayers: R = 11-hydroxyundecyl; bare NiAl(110); 4.33 molecules per nm²", "what_changes": "the head", "about": "These values are gathered from the members' own records, and the series may have further members that aren't given here. A pair of members is compared in the methods that have both. The methods disagree on it if two put it in opposite orders, each by more than any stated margin, and it's otherwise too close to tell if one is within that margin. Signs are counted likewise. A percentage is null where the mean size is within the margin. Agreement between methods doesn't show that they're right.", "quantities": [{"quantity": "the energy of the equation, per molecule, in eV", "methods_and_checks": ["Plane-wave PAW DFT in VASP 6.6.1, at 0 K with no vibrations. rev-vdW-DF2 relaxed the structures, and r²SCAN+rVV10, optB88-vdW and BEEF-vdW are single points on those. These calculations missed our marks against measured monolayers, as their changes of work function are off by 69 to 87%, mostly too negative, and their energies are unchecked. A second, harder search of 55 random layers found a packing over 0.1 eV lower for 3 of them, by up to 0.3 eV (16%). It moved their changes of work function, which depend strongly on the packing, by about 0.14 eV (12%) on average, and by up to 1.6 eV."], "members": [{"member": "R–COOH → RCOO* + ½ H₂", "rev-vdW-DF2": -2.47, "r²SCAN+rVV10": -2.45, "optB88-vdW": -3.01, "BEEF-vdW": -2.2}, {"member": "R–PO(OH)₂ → RPO₃H* + ½ H₂", "rev-vdW-DF2": -3.29, "r²SCAN+rVV10": -3.34, "optB88-vdW": -3.86, "BEEF-vdW": -2.91}, {"member": "R–SH → RS* + ½ H₂", "rev-vdW-DF2": -2.1, "r²SCAN+rVV10": -2.18, "optB88-vdW": -2.47, "BEEF-vdW": -1.48}], "agreement": {"margin": 0.1, "all methods": {"on_each_member's_sign": {"agree": 3, "disagree": 0}, "on_each_pair's_order": {"agree": 3, "disagree": 0}}, "r²SCAN+rVV10 against rev-vdW-DF2": {"on_each_member's_sign": {"agree": 3, "disagree": 0}, "on_each_pair's_order": {"agree": 3, "disagree": 0}, "mean_difference": -0.0367, "mean_absolute_difference_as_percent_of_the_mean_size": 1.9, "mean_absolute_difference_in_changes_between_members_as_percent_of_their_mean_size": 8.4}, "optB88-vdW against rev-vdW-DF2": {"on_each_member's_sign": {"agree": 3, "disagree": 0}, "on_each_pair's_order": {"agree": 3, "disagree": 0}, "mean_difference": -0.493, "mean_absolute_difference_as_percent_of_the_mean_size": 18.8, "mean_absolute_difference_in_changes_between_members_as_percent_of_their_mean_size": 16.8}, "BEEF-vdW against rev-vdW-DF2": {"on_each_member's_sign": {"agree": 3, "disagree": 0}, "on_each_pair's_order": {"agree": 3, "disagree": 0}, "mean_difference": 0.423, "mean_absolute_difference_as_percent_of_the_mean_size": 16.2, "mean_absolute_difference_in_changes_between_members_as_percent_of_their_mean_size": 29.4}}}, {"quantity": "the change of work function, in eV", "methods_and_checks": ["Plane-wave PAW DFT in VASP 6.6.1, at 0 K with no vibrations. rev-vdW-DF2 relaxed the structures, and r²SCAN+rVV10, optB88-vdW and BEEF-vdW are single points on those. These calculations missed our marks against measured monolayers, as their changes of work function are off by 69 to 87%, mostly too negative, and their energies are unchecked. A second, harder search of 55 random layers found a packing over 0.1 eV lower for 3 of them, by up to 0.3 eV (16%). It moved their changes of work function, which depend strongly on the packing, by about 0.14 eV (12%) on average, and by up to 1.6 eV."], "members": [{"member": "R–COOH → RCOO* + ½ H₂", "rev-vdW-DF2": -1.54, "r²SCAN+rVV10": -1.71, "optB88-vdW": -1.51, "BEEF-vdW": -1.46}, {"member": "R–PO(OH)₂ → RPO₃H* + ½ H₂", "rev-vdW-DF2": -1.82, "r²SCAN+rVV10": -1.94, "optB88-vdW": -1.81, "BEEF-vdW": -1.76}, {"member": "R–SH → RS* + ½ H₂", "rev-vdW-DF2": -1.11, "r²SCAN+rVV10": -1.23, "optB88-vdW": -1.07, "BEEF-vdW": -1.01}], "agreement": {"margin": 0.3, "all methods": {"on_each_member's_sign": {"agree": 3, "disagree": 0}, "on_each_pair's_order": {"agree": 2, "disagree": 0, "too_close_to_tell": 1}}, "r²SCAN+rVV10 against rev-vdW-DF2": {"on_each_member's_sign": {"agree": 3, "disagree": 0}, "on_each_pair's_order": {"agree": 2, "disagree": 0, "too_close_to_tell": 1}, "mean_difference": -0.137, "mean_absolute_difference_as_percent_of_the_mean_size": 9.2, "mean_absolute_difference_in_changes_between_members_as_percent_of_their_mean_size": 7.0}, "optB88-vdW against rev-vdW-DF2": {"on_each_member's_sign": {"agree": 3, "disagree": 0}, "on_each_pair's_order": {"agree": 2, "disagree": 0, "too_close_to_tell": 1}, "mean_difference": 0.0267, "mean_absolute_difference_as_percent_of_the_mean_size": 1.8, "mean_absolute_difference_in_changes_between_members_as_percent_of_their_mean_size": 4.2}, "BEEF-vdW against rev-vdW-DF2": {"on_each_member's_sign": {"agree": 3, "disagree": 0}, "on_each_pair's_order": {"agree": 2, "disagree": 0, "too_close_to_tell": 1}, "mean_difference": 0.08, "mean_absolute_difference_as_percent_of_the_mean_size": 5.4, "mean_absolute_difference_in_changes_between_members_as_percent_of_their_mean_size": 5.6}}}]}